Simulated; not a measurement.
{"material": "Pm-3m CuAu₃(100) on Cmc2₁ BaZnF₄(010)", "family": "metals on semiconductors and insulators", "design": {"substrate": "BaZnF4", "film": "CuAu3", "fit": 1}, "method": "One abrupt interface between two stoichiometric slabs in vacuum, at 0 K, with the film strained to the substrate. Indices are on the axes of each space group's standard setting. Each crystal was relaxed beforehand in r²SCAN+rVV10 in VASP. The learned potential PET-MAD ranked its faces and endings, and with D3 chose the arrangement, and but for magnetic metals and some other magnets set the film's thinning and inner displacements and each slab's far face, which DFT holds as they are. r²SCAN+rVV10 in our DFT code (PAW, 480 eV, dipole correction) relaxed up to 6 Å on each side of the interface, and the same atoms of each slab alone, for up to three pairs of endings. The values are those of the pair with the highest work of separation less the cost of its two cuts, which is the potential's less what the bare slabs gain in DFT. Band edges are those of the unstrained bulk crystals in HSE06, plus any spin–orbit shift from r²SCAN in VASP, lined up by the atoms' potentials in each slab's middle, and followed to the interface along any field there.", "check_against_measurements": {"summary": "The barriers were compared with published measurements on 249 pairs, whatever face was measured and with a pair's two barriers related by its measured gap, and were 0.45 eV off for electrons and 0.53 for holes (root mean square), with the largest misses on wide gaps. Their differences between two substrates under one metal beat predicting none, though for electrons only narrowly without the gaps of over 5 eV, but those between two metals on one substrate didn't: they were 0.44 eV off against 0.38, though 70% of those measured at 0.2 eV or more had the right sign. The works were compared with those of 62 pairs, mostly from liquid drops on ceramics or glass and then raised by 28% (the median by which the solid metals' calculated surface energies exceed their liquids' measured surface tensions), and were 0.76 J/m² too high on average, most of all on nitrides, SiC and diamond, and their differences were worse than predicting none (1.04 against 0.54 J/m²). The dipole is unchecked. Where two metals' barriers were calculated to differ by 0.65 eV or more, the measured difference was typically a third of that, so a ranking of metals is the calculation's, and may not hold in real contacts. The 25 electron barriers that were calculated at 0.6 eV or less, with 1.5 eV or more for holes, were 0.5 eV too low on average. About a fifth of the library was added after this comparison: most of its magnets, ordered alloys and semimetals, every crystal of over 24 atoms, and those with Pr, Nd or a noble gas. Eleven electron barriers with those metals, seven of them Cr's, were then 0.77 eV off, or 0.43 without Cr on BN, which was 2.2 eV too low. Three more were stopped unfinished.", "properties": {"electron barrier": {"bar": "missed, with an error in a change of substrate of 0.63 eV, against a bar of 0.40 and 1.31 for predicting no change", "least_change_taken_as_resolved": "0.65 eV"}, "hole barrier": {"bar": "missed, with an error in a change of substrate of 0.80 eV, against a bar of 0.40 and 1.71 for predicting no change", "least_change_taken_as_resolved": "0.8 eV"}}, "failed": {"a barrier's change between two metals on one substrate": "an error of 0.44 eV, against a bar of 0.40 and 0.38 for predicting no change", "work of separation": "an error in a change of 1.04 J/m², against a bar of 0.45 and 0.54 for predicting no change"}}, "known_limit": "Against measurements of liquid metals on crystals with a gap, this method's works of separation did worse than predicting no change. They are those of ideal, clean faces, and can be many times the measured ones, above all on diamond, SiC and nitrides. Our DFT code often warns that a k-mesh, which is shifted off Γ, lacks the crystal's symmetry. For 107 bulk crystals with that warning, the HSE06 gaps were within 0.1 eV of VASP's. Its effect on the slabs is untested.", "warnings": ["Nothing tests how far the two crystals would react in time, or whether this interface could be grown. Other faces, endings or oxygen contents can give very different values."], "substrate": {"formula": "BaZnF4", "space_group": "Cmc2_1", "lattice_lengths_A": [4.213, 14.326, 5.765], "face": "(010)", "cells_in_the_ending": 1, "outer_planes_before_relaxing": "F, F at 0.4 Å, Ba at 0.8 Å, ZnF at 1.7 Å", "on_the_relaxed_bare_face": "each element's outermost atom lies at a depth of 0.0 Å for F, 0.9 Å for Ba and 1.4 Å for Zn", "hse06_gap_eV": 7.17, "r2scan_rvv10_gap_without_spin_orbit_coupling_eV": 5.39, "spin_orbit_coupling_included": true, "bare_ionisation_energy_eV": 9.11, "bare_electron_affinity_eV": 1.94}, "film": {"formula": "CuAu3", "space_group": "Pm-3m", "lattice_lengths_A": [3.999, 3.999, 3.999], "face": "(100)", "cells_in_the_ending": 1, "outer_planes_before_relaxing": "CuAu, Au₂ at 2.0 Å", "on_the_relaxed_bare_face": "each element's outermost atom lies at a depth of 0.0 Å for Au and 0.2 Å for Cu", "note": "The lattice lengths are the unstrained crystal's, and the bare levels the strained film's.", "bare_work_function_eV": 4.93}, "fit": "6 cells of CuAu₃(100) on 4 of BaZnF₄(010), with [011] along [001], in 97.1 Å² and 216 atoms; the film is strained by +1.9% and −0.7% in the plane and −0.8% along its normal", "values": {"electron_barrier_eV": 2.06, "hole_barrier_eV": 5.1, "work_of_separation_J_per_m2": 0.49, "shortest_distance_across_A": 2.26, "interface_dipole_eV": 0.92}, "standard_errors": {}, "definitions": {"electron_barrier_eV": "The substrate's conduction edge less the Fermi level.", "hole_barrier_eV": "The Fermi level less the substrate's valence edge.", "work_of_separation_J_per_m2": "The energy to part the interface into two relaxed slabs, with the film still strained.", "shortest_distance_across_A": "The shortest distance between an atom of the substrate and one of the film.", "interface_dipole_eV": "How far joining raises the film's levels against the substrate's, from where a common vacuum level puts them."}, "search": ["the learned potential PET-MAD, with D3's dispersion, relaxed 32 placings of 2 pairs of endings, and has a work of separation of 0.57 J/m² for this one", "BaZnF₄ ends, before relaxing and in one cell of its face, in F, F at 0.4 Å, Ba at 0.8 Å, ZnF at 1.7 Å", "CuAu₃ ends, before relaxing and in one cell of its face, in CuAu, Au₂ at 2.0 Å"], "other_endings": ["in the same DFT with CuAu₃ ending in Au₂, CuAu at 2.0 Å, which ranks 0.04 J/m² behind: electron barrier 2.51 eV, hole barrier 4.65 eV, dipole +0.59 eV and work of separation 0.46 J/m², with a bare work function of 5.05 eV for CuAu₃ and Au–F nearest across (its joined cell's furthest atom, of Ba, moved 0.17 Å)"], "bonding": "shortest distance across 2.26 Å (Cu–F, the film's atom first); contacts within 1.17 times their covalent radii and 0.7 Å of both atoms' shortest: Au–Ba 2.1 per nm² at 3.38–3.49 Å, Cu–Ba 2.1 per nm² at 3.60–3.84 Å", "structure": {"cell_A": [[0.0, 5.765, 0.0], [-16.851, 0.0, 0.0], [0.0, 0.0, 46.08]], "symbols": "F F Ba Zn F F F F Zn Ba F F F F Ba Zn F F F F Zn Ba F F F F Ba Zn F F F F Zn Ba F F F F Ba Zn F F F F Zn Ba F F F F Ba Zn F F F F Zn Ba F F F F Ba Zn F F F F Zn Ba F F F F Ba Zn F F F F Zn Ba F F F F Ba Zn F F F F Zn Ba F F F F Ba Zn F F F F Zn Ba F F F F Ba Zn F F F F Zn Ba F F F F Ba Zn F F F F Zn Ba F F F F Ba Zn F F F F Zn Ba F F Au Au Cu Au Au Au Cu Au Au Au Cu Au Au Au Cu Au Au Au Cu Au Au Au Cu Au Au Au Cu Au Au Au Cu Au Au Au Cu Au Au Au Cu Au Au Au Cu Au Au Au Cu Au Au Au Cu Au Au Au Cu Au Au Au Cu Au Au Au Cu Au Au Au Cu Au Au Au Cu Au", "substrate_atoms": 144, "positions_from_the_learned_potential_A": [[-10.53, 4.34, 7.02], [-10.53, 1.53, 7.44], [-8.43, 2.94, 7.96], [-10.53, 5.64, 8.45], [-8.42, 5.59, 8.71], [-10.53, 3.82, 9.54], [-10.53, 0.86, 10.2], [-8.42, 2.65, 10.94], [-10.53, 2.68, 11.14], [-8.43, 5.75, 11.92], [-10.53, 4.24, 12.31], [-10.53, 1.48, 12.71], [-12.64, 4.36, 14.14], [-8.43, 1.35, 14.54], [-10.53, 2.87, 14.93], [-8.43, 5.56, 15.73], [-10.53, 5.52, 15.9], [-8.43, 3.7, 16.61], [-12.64, 0.81, 17.41], [-10.53, 2.64, 18.12], [-12.64, 2.67, 18.29], [-10.53, 5.75, 19.08], [-8.43, 4.24, 19.47], [-8.43, 1.48, 19.88], [-10.53, 4.36, 21.3], [-10.53, 1.35, 21.71], [-8.42, 2.88, 22.05], [-10.52, 5.57, 22.84], [-8.4, 5.53, 23.11], [-10.53, 3.84, 23.92], [-10.54, 0.95, 24.45], [-12.64, 2.74, 25.33], [-10.55, 2.7, 25.55], [-12.64, 5.59, 25.91], [-10.49, 4.25, 26.75], [-10.68, 1.31, 26.93], [-6.32, 4.34, 7.02], [-6.32, 1.53, 7.44], [-4.22, 2.94, 7.96], [-6.32, 5.64, 8.45], [-4.21, 5.59, 8.71], [-6.32, 3.82, 9.54], [-6.32, 0.86, 10.2], [-4.21, 2.65, 10.94], [-6.32, 2.68, 11.14], [-4.21, 5.75, 11.92], [-6.32, 4.24, 12.31], [-6.32, 1.48, 12.71], [-8.43, 4.36, 14.14], [-4.21, 1.35, 14.54], [-6.32, 2.87, 14.93], [-4.21, 5.56, 15.73], [-6.32, 5.52, 15.9], [-4.21, 3.7, 16.61], [-8.43, 0.81, 17.41], [-6.32, 2.64, 18.12], [-8.43, 2.67, 18.29], [-6.32, 5.75, 19.08], [-4.21, 4.24, 19.47], [-4.21, 1.48, 19.88], [-6.32, 4.36, 21.3], [-6.32, 1.35, 21.71], [-4.21, 2.88, 22.04], [-6.3, 5.56, 22.87], [-4.21, 5.54, 23.11], [-6.29, 3.73, 23.84], [-6.3, 0.89, 24.55], [-8.45, 2.65, 25.35], [-6.34, 2.68, 25.54], [-8.47, 5.7, 26.0], [-6.33, 4.34, 26.54], [-6.51, 1.43, 27.1], [-2.11, 4.34, 7.02], [-2.11, 1.53, 7.44], [-0.0, 2.94, 7.96], [-2.11, 5.64, 8.45], [-16.85, 5.59, 8.71], [-2.11, 3.82, 9.54], [-2.11, 0.86, 10.2], [-16.85, 2.65, 10.94], [-2.11, 2.68, 11.14], [-0.0, 5.75, 11.92], [-2.11, 4.24, 12.31], [-2.11, 1.48, 12.71], [-4.21, 4.36, 14.14], [-0.0, 1.35, 14.54], [-2.11, 2.87, 14.93], [-0.0, 5.56, 15.73], [-2.11, 5.52, 15.9], [-0.0, 3.7, 16.61], [-4.21, 0.81, 17.41], [-2.11, 2.64, 18.12], [-4.21, 2.67, 18.29], [-2.11, 5.75, 19.08], [-0.0, 4.24, 19.47], [-0.0, 1.48, 19.88], [-2.11, 4.36, 21.3], [-2.11, 1.35, 21.71], [-0.01, 2.88, 22.05], [-2.12, 5.56, 22.88], [-0.02, 5.53, 23.11], [-2.12, 3.73, 23.84], [-2.12, 0.89, 24.56], [-4.21, 2.62, 25.51], [-2.08, 2.68, 25.55], [-4.21, 5.73, 26.1], [-2.09, 4.34, 26.54], [-1.9, 1.42, 27.1], [-14.75, 4.34, 7.02], [-14.74, 1.53, 7.44], [-12.64, 2.94, 7.96], [-14.75, 5.64, 8.45], [-12.64, 5.59, 8.71], [-14.74, 3.82, 9.54], [-14.74, 0.86, 10.2], [-12.64, 2.65, 10.94], [-14.74, 2.68, 11.14], [-12.64, 5.75, 11.92], [-14.74, 4.24, 12.31], [-14.74, 1.48, 12.71], [-16.85, 4.36, 14.14], [-12.64, 1.35, 14.54], [-14.74, 2.87, 14.93], [-12.64, 5.56, 15.73], [-14.74, 5.52, 15.9], [-12.64, 3.7, 16.61], [-16.85, 0.81, 17.41], [-14.74, 2.64, 18.12], [-16.85, 2.67, 18.29], [-14.74, 5.75, 19.08], [-12.64, 4.24, 19.47], [-12.64, 1.48, 19.88], [-14.74, 4.36, 21.3], [-14.74, 1.35, 21.71], [-12.64, 2.87, 22.06], [-14.76, 5.57, 22.84], [-12.64, 5.52, 23.07], [-14.74, 3.85, 23.94], [-14.73, 0.95, 24.45], [-16.82, 2.66, 25.35], [-14.72, 2.7, 25.56], [-16.8, 5.69, 26.0], [-14.78, 4.24, 26.78], [-14.59, 1.3, 26.93], [-14.02, 0.0, 39.06], [-16.83, 0.0, 39.06], [-15.43, 4.33, 37.15], [-15.43, 1.44, 37.1], [-14.03, 0.0, 35.13], [-16.84, 0.0, 35.13], [-15.44, 4.33, 33.13], [-15.44, 1.44, 33.16], [-14.05, 5.76, 31.15], [-16.84, 0.0, 31.15], [-15.42, 4.3, 29.28], [-15.56, 1.47, 29.17], [-2.79, 0.0, 39.06], [-5.6, 0.0, 39.06], [-4.2, 4.33, 37.15], [-4.2, 1.44, 37.1], [-2.8, 0.0, 35.13], [-5.61, 0.0, 35.13], [-4.2, 4.33, 33.15], [-4.2, 1.45, 33.17], [-2.78, 0.01, 31.19], [-5.62, 0.01, 31.19], [-4.2, 4.34, 29.45], [-4.2, 1.43, 29.21], [-16.83, 2.88, 39.06], [-2.79, 2.88, 39.06], [-1.39, 1.45, 37.15], [-1.39, 4.32, 37.1], [-16.84, 2.89, 35.13], [-2.8, 2.89, 35.13], [-1.39, 1.45, 33.15], [-1.38, 4.33, 33.16], [-0.0, 2.88, 31.16], [-2.79, 2.88, 31.19], [-1.45, 1.47, 29.2], [-1.36, 4.34, 29.16], [-8.41, 0.0, 39.06], [-11.22, 0.0, 39.06], [-9.82, 4.33, 37.15], [-9.82, 1.44, 37.1], [-8.41, 0.0, 35.13], [-11.22, 0.0, 35.13], [-9.82, 4.33, 33.14], [-9.81, 1.44, 33.16], [-8.4, 0.0, 31.16], [-11.21, 5.76, 31.17], [-9.83, 4.31, 29.29], [-9.7, 1.44, 29.18], [-5.6, 2.88, 39.06], [-8.41, 2.88, 39.06], [-7.01, 1.45, 37.15], [-7.01, 4.32, 37.1], [-5.6, 2.89, 35.13], [-8.41, 2.89, 35.13], [-7.02, 1.45, 33.15], [-7.02, 4.33, 33.16], [-5.62, 2.88, 31.18], [-8.4, 2.88, 31.15], [-6.95, 1.47, 29.2], [-7.04, 4.35, 29.16], [-11.21, 2.88, 39.06], [-14.02, 2.88, 39.06], [-12.62, 1.45, 37.15], [-12.62, 4.32, 37.1], [-11.22, 2.89, 35.13], [-14.03, 2.89, 35.13], [-12.63, 1.44, 33.14], [-12.63, 4.33, 33.16], [-11.21, 2.88, 31.18], [-14.04, 2.88, 31.18], [-12.61, 1.45, 29.43], [-12.62, 4.32, 29.17]], "relaxed_positions_A": [[-10.53, 4.34, 7.02], [-10.53, 1.53, 7.44], [-8.43, 2.94, 7.96], [-10.53, 5.64, 8.45], [-8.42, 5.59, 8.71], [-10.53, 3.82, 9.54], [-10.53, 0.86, 10.2], [-8.42, 2.65, 10.94], [-10.53, 2.68, 11.14], [-8.43, 5.75, 11.92], [-10.53, 4.24, 12.31], [-10.53, 1.48, 12.71], [-12.64, 4.36, 14.14], [-8.43, 1.35, 14.54], [-10.53, 2.87, 14.93], [-8.43, 5.56, 15.73], [-10.53, 5.52, 15.9], [-8.43, 3.7, 16.61], [-12.64, 0.81, 17.41], [-10.53, 2.64, 18.12], [-12.64, 2.67, 18.29], [-10.53, 5.75, 19.08], [-8.43, 4.24, 19.47], [-8.43, 1.48, 19.88], [-10.53, 4.36, 21.3], [-10.53, 1.35, 21.71], [-8.42, 2.86, 22.12], [-10.52, 5.56, 22.86], [-8.41, 5.53, 23.07], [-10.53, 3.78, 23.84], [-10.54, 0.93, 24.45], [-12.64, 2.73, 25.26], [-10.54, 2.7, 25.53], [-12.64, 5.64, 26.0], [-10.49, 4.29, 26.63], [-10.65, 1.36, 26.93], [-6.32, 4.34, 7.02], [-6.32, 1.53, 7.44], [-4.22, 2.94, 7.96], [-6.32, 5.64, 8.45], [-4.21, 5.59, 8.71], [-6.32, 3.82, 9.54], [-6.32, 0.86, 10.2], [-4.21, 2.65, 10.94], [-6.32, 2.68, 11.14], [-4.21, 5.75, 11.92], [-6.32, 4.24, 12.31], [-6.32, 1.48, 12.71], [-8.43, 4.36, 14.14], [-4.21, 1.35, 14.54], [-6.32, 2.87, 14.93], [-4.21, 5.56, 15.73], [-6.32, 5.52, 15.9], [-4.21, 3.7, 16.61], [-8.43, 0.81, 17.41], [-6.32, 2.64, 18.12], [-8.43, 2.67, 18.29], [-6.32, 5.75, 19.08], [-4.21, 4.24, 19.47], [-4.21, 1.48, 19.88], [-6.32, 4.36, 21.3], [-6.32, 1.35, 21.71], [-4.21, 2.86, 22.11], [-6.3, 5.55, 22.89], [-4.21, 5.53, 23.06], [-6.3, 3.7, 23.8], [-6.29, 0.9, 24.53], [-8.44, 2.66, 25.28], [-6.33, 2.7, 25.54], [-8.46, 5.75, 26.07], [-6.31, 4.38, 26.48], [-6.49, 1.47, 27.07], [-2.11, 4.34, 7.02], [-2.11, 1.53, 7.44], [-0.0, 2.94, 7.96], [-2.11, 5.64, 8.45], [-16.85, 5.59, 8.71], [-2.11, 3.82, 9.54], [-2.11, 0.86, 10.2], [-16.85, 2.65, 10.94], [-2.11, 2.68, 11.14], [0.0, 5.75, 11.92], [-2.11, 4.24, 12.31], [-2.11, 1.48, 12.71], [-4.21, 4.36, 14.14], [0.0, 1.35, 14.54], [-2.11, 2.87, 14.93], [0.0, 5.56, 15.73], [-2.11, 5.52, 15.9], [0.0, 3.7, 16.61], [-4.21, 0.81, 17.41], [-2.11, 2.64, 18.12], [-4.21, 2.67, 18.29], [-2.11, 5.75, 19.08], [0.0, 4.24, 19.47], [0.0, 1.48, 19.88], [-2.11, 4.36, 21.3], [-2.11, 1.35, 21.71], [-0.01, 2.86, 22.12], [-2.12, 5.55, 22.89], [-0.02, 5.53, 23.07], [-2.12, 3.7, 23.8], [-2.13, 0.9, 24.53], [-4.21, 2.64, 25.41], [-2.09, 2.7, 25.54], [-4.21, 5.81, 26.2], [-2.11, 4.38, 26.48], [-1.93, 1.46, 27.07], [-14.75, 4.34, 7.02], [-14.74, 1.53, 7.44], [-12.64, 2.94, 7.96], [-14.75, 5.64, 8.45], [-12.64, 5.59, 8.71], [-14.74, 3.82, 9.54], [-14.74, 0.86, 10.2], [-12.64, 2.65, 10.94], [-14.74, 2.68, 11.14], [-12.64, 5.75, 11.92], [-14.74, 4.24, 12.31], [-14.74, 1.48, 12.71], [-16.85, 4.36, 14.14], [-12.64, 1.35, 14.54], [-14.74, 2.87, 14.93], [-12.64, 5.56, 15.73], [-14.74, 5.52, 15.9], [-12.64, 3.7, 16.61], [-16.85, 0.81, 17.41], [-14.74, 2.64, 18.12], [-16.85, 2.67, 18.29], [-14.74, 5.75, 19.08], [-12.64, 4.24, 19.47], [-12.64, 1.48, 19.88], [-14.74, 4.36, 21.3], [-14.74, 1.35, 21.71], [-12.64, 2.86, 22.13], [-14.76, 5.56, 22.86], [-12.64, 5.52, 23.05], [-14.75, 3.79, 23.84], [-14.74, 0.94, 24.45], [-16.83, 2.66, 25.28], [-14.73, 2.7, 25.53], [-16.82, 5.74, 26.07], [-14.78, 4.29, 26.64], [-14.62, 1.36, 26.93], [-14.02, 0.03, 39.11], [-16.83, 0.03, 39.11], [-15.43, 4.35, 37.19], [-15.43, 1.47, 37.15], [-14.03, 0.03, 35.18], [-16.84, 0.03, 35.18], [-15.44, 4.35, 33.19], [-15.43, 1.46, 33.21], [-14.05, 5.79, 31.22], [-16.85, 0.03, 31.22], [-15.44, 4.34, 29.4], [-15.55, 1.49, 29.24], [-2.79, 0.03, 39.11], [-5.6, 0.03, 39.11], [-4.2, 4.35, 37.19], [-4.2, 1.47, 37.15], [-2.8, 0.03, 35.18], [-5.61, 0.03, 35.18], [-4.2, 4.35, 33.19], [-4.2, 1.47, 33.21], [-2.78, 0.04, 31.24], [-5.62, 0.04, 31.24], [-4.2, 4.36, 29.5], [-4.2, 1.46, 29.27], [-16.83, 2.91, 39.11], [-2.79, 2.91, 39.11], [-1.39, 1.47, 37.19], [-1.39, 4.35, 37.15], [-16.84, 2.91, 35.18], [-2.8, 2.91, 35.18], [-1.39, 1.47, 33.2], [-1.39, 4.35, 33.22], [-0.0, 2.91, 31.23], [-2.78, 2.91, 31.23], [-1.45, 1.49, 29.29], [-1.35, 4.37, 29.22], [-8.41, 0.03, 39.11], [-11.22, 0.03, 39.11], [-9.82, 4.35, 37.19], [-9.81, 1.47, 37.15], [-8.41, 0.03, 35.18], [-11.22, 0.03, 35.18], [-9.82, 4.35, 33.19], [-9.82, 1.47, 33.22], [-8.4, 0.03, 31.23], [-11.21, 5.79, 31.23], [-9.81, 4.34, 29.4], [-9.7, 1.47, 29.24], [-5.6, 2.91, 39.11], [-8.41, 2.91, 39.11], [-7.01, 1.47, 37.19], [-7.01, 4.35, 37.15], [-5.6, 2.91, 35.18], [-8.41, 2.91, 35.18], [-7.01, 1.47, 33.2], [-7.01, 4.35, 33.22], [-5.62, 2.91, 31.23], [-8.4, 2.91, 31.23], [-6.95, 1.49, 29.29], [-7.05, 4.38, 29.22], [-11.21, 2.91, 39.11], [-14.02, 2.91, 39.11], [-12.62, 1.47, 37.19], [-12.62, 4.35, 37.15], [-11.22, 2.91, 35.18], [-14.03, 2.91, 35.18], [-12.63, 1.47, 33.18], [-12.63, 4.35, 33.21], [-11.21, 2.91, 31.23], [-14.04, 2.91, 31.23], [-12.62, 1.47, 29.49], [-12.62, 4.36, 29.24]], "largest_force_eV_per_A": 0.078}, "run_times": ["structure search with the learned potential PET-MAD and D3 (216 atoms): 488 s on 16 vCPUs (AMD EPYC).", "r²SCAN+rVV10 potentials and edges of a bulk crystal in our DFT code (12 atoms): 6 s on 16 vCPUs (AMD EPYC).", "HSE06 band edges of a bulk crystal in our DFT code (12 atoms): 31 s on 16 vCPUs (Intel Xeon).", "r²SCAN+rVV10 relaxation of a slab in our DFT code, 5 runs (72 to 216 atoms): 101 to 3,258 s each on 16 vCPUs (Intel Xeon).", "r²SCAN+rVV10 single point of a slab in our DFT code, 2 runs (216 atoms): 440 to 592 s each on 60 vCPUs (AMD EPYC, Intel Xeon).", "r²SCAN+rVV10 single point of a slab in our DFT code, 3 runs (72 to 144 atoms): 97 to 258 s each on 16 vCPUs (AMD EPYC, Intel Xeon)."]}